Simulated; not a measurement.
{"material": "Fd-3m YIr₂(100) on Pmc2₁ AlGaN₂(100) [wurtzite (11-20)]", "family": "metals on semiconductors and insulators", "design": {"substrate": "AlGaN2", "film": "YIr2", "fit": 1}, "method": "One abrupt interface between two stoichiometric slabs in vacuum, at 0 K, with the film strained to the substrate. Indices are on the axes of each space group's standard setting. Each crystal was relaxed beforehand in r²SCAN+rVV10 in VASP. The learned potential PET-MAD ranked its faces and endings, and with D3 chose the arrangement, and but for magnetic metals and some other magnets set the film's thinning and inner displacements and each slab's far face, which DFT holds as they are. r²SCAN+rVV10 in our DFT code (PAW, 480 eV, dipole correction) relaxed up to 6 Å on each side of the interface, and the same atoms of each slab alone, for up to three pairs of endings. The values are those of the pair with the highest work of separation less the cost of its two cuts, which is the potential's less what the bare slabs gain in DFT. Band edges are those of the unstrained bulk crystals in HSE06, plus any spin–orbit shift from r²SCAN in VASP, lined up by the atoms' potentials in each slab's middle, and followed to the interface along any field there.", "check_against_measurements": {"summary": "The barriers were compared with published measurements on 249 pairs, whatever face was measured and with a pair's two barriers related by its measured gap, and were 0.45 eV off for electrons and 0.53 for holes (root mean square), with the largest misses on wide gaps. Their differences between two substrates under one metal beat predicting none, though for electrons only narrowly without the gaps of over 5 eV, but those between two metals on one substrate didn't: they were 0.44 eV off against 0.38, though 70% of those measured at 0.2 eV or more had the right sign. The works were compared with those of 62 pairs, mostly from liquid drops on ceramics or glass and then raised by 28% (the median by which the solid metals' calculated surface energies exceed their liquids' measured surface tensions), and were 0.76 J/m² too high on average, most of all on nitrides, SiC and diamond, and their differences were worse than predicting none (1.04 against 0.54 J/m²). The dipole is unchecked. Where two metals' barriers were calculated to differ by 0.65 eV or more, the measured difference was typically a third of that, so a ranking of metals is the calculation's, and may not hold in real contacts. The 25 electron barriers that were calculated at 0.6 eV or less, with 1.5 eV or more for holes, were 0.5 eV too low on average. About a fifth of the library was added after this comparison: most of its magnets, ordered alloys and semimetals, every crystal of over 24 atoms, and those with Pr, Nd or a noble gas. Eleven electron barriers with those metals, seven of them Cr's, were then 0.77 eV off, or 0.43 without Cr on BN, which was 2.2 eV too low. Three more were stopped unfinished.", "properties": {"electron barrier": {"bar": "missed, with an error in a change of substrate of 0.63 eV, against a bar of 0.40 and 1.31 for predicting no change", "least_change_taken_as_resolved": "0.65 eV"}, "hole barrier": {"bar": "missed, with an error in a change of substrate of 0.80 eV, against a bar of 0.40 and 1.71 for predicting no change", "least_change_taken_as_resolved": "0.8 eV"}}, "failed": {"a barrier's change between two metals on one substrate": "an error of 0.44 eV, against a bar of 0.40 and 0.38 for predicting no change", "work of separation": "an error in a change of 1.04 J/m², against a bar of 0.45 and 0.54 for predicting no change"}}, "known_limit": "Against measurements of liquid metals on crystals with a gap, this method's works of separation did worse than predicting no change. They are those of ideal, clean faces, and can be many times the measured ones, above all on diamond, SiC and nitrides.", "warnings": ["Under this face, AlGaN₂'s ordered cell has planes with unlike shares of Ga and Al, where a random alloy's are alike. So its bare levels and the values belong to this ordering and ending, and needn't be the alloy's.", "AlGaN₂ is a small ordered cell, which stands for a crystal whose mixed atoms are usually disordered. Its gap and band edges may differ from a random one's by a few tenths of an eV.", "Nothing tests how far the two crystals would react in time, or whether this interface could be grown. Other faces, endings or oxygen contents can give very different values."], "substrate": {"formula": "AlGaN2", "space_group": "Pmc2_1", "lattice_lengths_A": [3.141, 5.435, 5.088], "face": "(100)", "cells_in_the_ending": 1, "outer_planes_before_relaxing": "Ga₂N₂, Al₂N₂ at 1.6 Å", "on_the_relaxed_bare_face": "each element's outermost atom lies at a depth of 0.0 Å for N, 0.2 Å for Ga and 1.5 Å for Al", "hse06_gap_eV": 4.39, "r2scan_rvv10_gap_without_spin_orbit_coupling_eV": 3.55, "spin_orbit_coupling_included": true, "bare_ionisation_energy_eV": 6.97, "bare_electron_affinity_eV": 2.58}, "film": {"formula": "YIr2", "space_group": "Fd-3m", "lattice_lengths_A": [7.514, 7.514, 7.514], "face": "(100)", "cells_in_the_ending": 1, "outer_planes_before_relaxing": "Ir₂, Y at 0.9 Å, Ir₂ at 1.9 Å, Y at 2.8 Å", "on_the_relaxed_bare_face": "each element's outermost atom lies at a depth of 0.0 Å for Ir and 0.6 Å for Y", "note": "The lattice lengths are the unstrained crystal's, and the bare levels the strained film's.", "bare_work_function_eV": 4.74}, "fit": "1 cell of YIr₂(100) on 1 of AlGaN₂(100), with [01-1] along [001], in 27.7 Å² and 69 atoms; the film is strained by +2.3% and −4.2% in the plane and +1.7% along its normal", "values": {"electron_barrier_eV": 2.12, "hole_barrier_eV": 2.27, "work_of_separation_J_per_m2": 2.58, "shortest_distance_across_A": 2.13, "interface_dipole_eV": 0.04}, "standard_errors": {"work_of_separation_J_per_m2": 0.1, "electron_barrier_eV": 0.11, "hole_barrier_eV": 0.11, "interface_dipole_eV": 0.48, "shortest_distance_across_A": 0.05}, "definitions": {"electron_barrier_eV": "The substrate's conduction edge less the Fermi level.", "hole_barrier_eV": "The Fermi level less the substrate's valence edge.", "work_of_separation_J_per_m2": "The energy to part the interface into two relaxed slabs, with the film still strained.", "shortest_distance_across_A": "The shortest distance between an atom of the substrate and one of the film.", "interface_dipole_eV": "How far joining raises the film's levels against the substrate's, from where a common vacuum level puts them.", "standard_errors": "Rough allowances for tied endings, a field in a slab, charge in r²SCAN's bands or a semimetal's gap on the k-mesh. They aren't statistical, and leave out the method's own error."}, "search": ["the learned potential PET-MAD, with D3's dispersion, relaxed 48 placings of 6 pairs of endings, and has a work of separation of 2.69 J/m² for this one", "AlGaN₂ ends, before relaxing and in one cell of its face, in Ga₂N₂, Al₂N₂ at 1.6 Å", "YIr₂ ends, before relaxing and in one cell of its face, in Ir₂, Y at 0.9 Å, Ir₂ at 1.9 Å, Y at 2.8 Å", "AlGaN₂'s indices are on its ordered cell's axes, and its (100) is the (11-20) face of its parent wurtzite"], "other_endings": ["in the same DFT with AlGaN₂ ending in Al₂N₂, Ga₂N₂ at 1.6 Å, which ranks 0.04 J/m² behind: electron barrier 1.91 eV, hole barrier 2.48 eV, dipole +0.53 eV and work of separation 2.54 J/m², with a bare ionisation energy of 6.69 eV for AlGaN₂ and Ir–N nearest across (its joined cell's furthest atom, of Ir, moved 0.23 Å)", "in the same DFT with YIr₂ ending in Ir, Y at 0.9 Å, Ir₂ at 1.9 Å, Y at 2.8 Å (the cut goes through a plane of Ir₂, and leaves it partly filled, with Ir), which ranks 0.06 J/m² behind: electron barrier 2.12 eV, hole barrier 2.27 eV, dipole −0.91 eV and work of separation 2.79 J/m², with a bare work function of 3.79 eV for YIr₂ and Ir–N nearest across (its joined cell's furthest atom, of Y, moved 0.25 Å)", "another pair of endings ties with the first, in this ranking or in the potential's alone, so its values could have come first"], "bonding": "shortest distance across 2.13 Å (Ir–N, the film's atom first); contacts within 1.17 times their covalent radii and 0.7 Å of both atoms' shortest: Ir–N 3.6 per nm² at 2.13 Å, Ir–Ga 10.8 per nm² at 2.52–3.01 Å, Y–N 3.6 per nm² at 2.58 Å, Y–Ga 7.2 per nm² at 2.80–3.14 Å", "structure": {"cell_A": [[5.088, 0.0, 0.0], [0.0, 5.435, 0.0], [0.0, 0.0, 44.8]], "symbols": "Al Al N N Ga Ga N N Al Al N N Ga Ga N N Al Al N N Ga Ga N N Al Al N N Ga Ga N N Al Al N N Ga Ga N N Al Al N N Ga Ga N N Y Ir Ir Y Ir Ir Y Ir Ir Y Ir Ir Y Ir Ir Y Ir Ir Y Ir Ir", "substrate_atoms": 48, "positions_from_the_learned_potential_A": [[2.45, 3.44, 7.12], [4.99, 1.99, 7.11], [0.69, 3.59, 6.9], [3.23, 1.84, 6.9], [0.01, 4.53, 8.42], [2.55, 0.9, 8.42], [3.14, 4.5, 8.47], [0.6, 0.94, 8.47], [2.55, 3.61, 10.06], [0.0, 1.82, 10.06], [0.65, 3.59, 10.03], [3.19, 1.84, 10.03], [0.0, 4.52, 11.61], [2.55, 0.91, 11.61], [3.13, 4.49, 11.61], [0.59, 0.94, 11.61], [2.54, 3.62, 13.18], [5.09, 1.82, 13.18], [0.66, 3.58, 13.18], [3.2, 1.85, 13.18], [5.09, 4.52, 14.75], [2.54, 0.92, 14.75], [3.12, 4.49, 14.75], [0.58, 0.94, 14.75], [2.54, 3.62, 16.32], [5.09, 1.82, 16.32], [0.66, 3.58, 16.32], [3.2, 1.85, 16.32], [5.09, 4.52, 17.89], [2.54, 0.92, 17.89], [3.12, 4.49, 17.89], [0.58, 0.94, 17.89], [2.54, 3.62, 19.45], [5.08, 1.81, 19.46], [0.65, 3.58, 19.45], [3.19, 1.85, 19.47], [5.08, 4.53, 20.97], [2.53, 0.92, 21.03], [3.13, 4.5, 21.02], [0.57, 0.94, 21.05], [2.56, 3.64, 22.59], [5.06, 1.8, 22.63], [0.68, 3.56, 22.51], [3.18, 1.86, 22.62], [0.06, 4.49, 24.01], [2.46, 1.01, 24.23], [3.17, 4.61, 24.14], [0.53, 0.94, 24.24], [1.95, 2.87, 37.9], [0.62, 0.15, 37.07], [3.28, 0.16, 37.07], [4.49, 2.87, 35.95], [1.95, 1.51, 35.2], [1.95, 4.24, 35.21], [4.49, 0.16, 34.2], [3.21, 2.87, 33.26], [0.68, 2.88, 33.25], [1.95, 0.16, 32.28], [4.49, 4.23, 31.34], [4.49, 1.52, 31.34], [1.93, 2.87, 30.37], [0.65, 0.2, 29.4], [3.21, 0.1, 29.44], [4.46, 2.9, 28.46], [2.06, 1.48, 27.5], [1.85, 4.23, 27.52], [4.5, 0.21, 26.48], [3.14, 3.1, 25.6], [0.54, 2.75, 25.82]], "relaxed_positions_A": [[2.45, 3.44, 7.12], [4.99, 1.99, 7.11], [0.69, 3.59, 6.9], [3.23, 1.84, 6.9], [0.01, 4.53, 8.42], [2.55, 0.9, 8.42], [3.14, 4.5, 8.47], [0.6, 0.94, 8.47], [2.55, 3.61, 10.06], [0.0, 1.82, 10.06], [0.65, 3.59, 10.03], [3.19, 1.84, 10.03], [0.0, 4.52, 11.61], [2.55, 0.91, 11.61], [3.13, 4.49, 11.61], [0.59, 0.94, 11.61], [2.54, 3.62, 13.18], [5.09, 1.82, 13.18], [0.66, 3.58, 13.18], [3.2, 1.85, 13.18], [5.09, 4.52, 14.75], [2.54, 0.92, 14.75], [3.12, 4.49, 14.75], [0.58, 0.94, 14.75], [2.54, 3.62, 16.32], [5.09, 1.82, 16.32], [0.66, 3.58, 16.32], [3.2, 1.85, 16.32], [5.09, 4.52, 17.89], [2.54, 0.92, 17.89], [3.12, 4.49, 17.89], [0.58, 0.94, 17.89], [2.54, 3.62, 19.46], [5.08, 1.81, 19.47], [0.65, 3.58, 19.44], [3.19, 1.85, 19.47], [5.08, 4.52, 20.99], [2.53, 0.92, 21.05], [3.12, 4.5, 21.03], [0.57, 0.93, 21.04], [2.55, 3.64, 22.61], [5.06, 1.78, 22.64], [0.68, 3.54, 22.51], [3.18, 1.87, 22.62], [0.04, 4.44, 24.03], [2.46, 1.04, 24.27], [3.17, 4.62, 24.14], [0.54, 0.9, 24.22], [1.98, 2.9, 37.94], [0.66, 0.18, 37.11], [3.32, 0.19, 37.1], [4.53, 2.9, 35.99], [1.99, 1.54, 35.24], [1.99, 4.27, 35.24], [4.53, 0.19, 34.24], [3.25, 2.9, 33.29], [0.72, 2.91, 33.29], [1.99, 0.19, 32.32], [4.53, 4.26, 31.37], [4.53, 1.55, 31.38], [1.97, 2.89, 30.41], [0.71, 0.22, 29.48], [3.24, 0.11, 29.49], [4.5, 2.92, 28.47], [2.1, 1.48, 27.53], [1.9, 4.28, 27.56], [4.55, 0.25, 26.47], [3.18, 3.1, 25.64], [0.6, 2.79, 25.86]], "largest_force_eV_per_A": 0.063}, "run_times": ["structure search with the learned potential PET-MAD and D3 (69 atoms): 231 s on 16 vCPUs (AMD EPYC).", "r²SCAN+rVV10 potentials and edges of a bulk crystal in our DFT code (8 atoms): 5 s on 16 vCPUs (AMD EPYC).", "HSE06 band edges of a bulk crystal in our DFT code (8 atoms): 7 s on 16 vCPUs (AMD EPYC).", "r²SCAN+rVV10 relaxation of a slab in our DFT code, 7 runs (21 to 69 atoms): 31 to 208 s each on 16 vCPUs (AMD EPYC, Intel Xeon).", "r²SCAN+rVV10 single point of a slab in our DFT code, 7 runs (21 to 69 atoms): 22 to 121 s each on 16 vCPUs (AMD EPYC, Intel Xeon)."]}